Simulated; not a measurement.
{"title": "Diffusion of Zn through ZrB₂, as an interstitial", "series": ["Guests in ZrB₂, between the sites", "Zn in conducting borides, oxides and phosphides, between the sites"], "method": "Plane-wave PAW DFT in our DFT code, in a neutral periodic cell of the ideal crystal, of fixed size, at 0 K, with no zero-point energy or spin–orbit coupling. The learned potentials PET-MAD-S 1.6 and PET-OMat-S 1.0 proposed starting structures, and give none of the values. r²SCAN relaxed them with quicker settings: a 2×2×2 k-mesh, a smearing of 0.2 eV, coarser grids, larger cores for a host's late metals, and plane waves that fade out around 390 eV. r²SCAN's energies are single points at those structures, on a 5×5×5 mesh (interpolated from a coarser one) with that cutoff at 390 eV and a search for lower electronic and magnetic states, and are extrapolated from a smearing of 0.1 eV to none. PBEsol, RPBE and optB86b-vdW gave single points on the coarse mesh, with spin only where r²SCAN has moments and with those structures stretched to each one's own lattice, and take r²SCAN's correction for the mesh.", "search": "As the barrier was high, each potential led a search of its own. In the one that is kept, the potential found 17 forms and tried 116 paths between them. Over both, r²SCAN made 88 relaxations, screened the saddles that could matter by single points, and made 80 climbing-image elastic bands, from bent starts. No saddle's vibrations were calculated. The search lets the guest push out a host atom that stays near, but adds no other defect to the ideal crystal. This is diffusion through the perfect lattice, while in a real film grain boundaries are often much faster.", "definitions": "The migration barrier is the highest saddle of the lowest path found on which the guest can travel without end, over the defect's lowest form. The highest saddle over the guest's own element is the solution energy plus the barrier. The guest comes from hexagonal close-packed Zn. A relaxation volume is by how much the defect would swell the crystal at a fixed shape (which the bulk modulus also assumes), and directions are on the conventional cell's three axes.", "known_errors": "Interstitials' barriers in compounds haven't been checked against measurements. In tests, a final mesh 1.6 times as dense moved 9 barriers by 0.01 eV on average (0.4% of their size, and 0.03 eV at most), and 21 vacancies' formation energies by 0.03 eV on average (1.4% of their size, and 0.13 eV at most). Cells of twice the size moved 14 barriers by 0.09 eV on average (3.0% of their size, and 0.39 eV at most), and 12 vacancies' formation energies by 0.07 eV on average (2.3% of their size, and 0.29 eV at most). VASP in our DFT code's place moved 7 barriers by 0.01 eV on average (0.3% of their size, and 0.02 eV at most), and 4 vacancies' formation energies by 0.01 eV on average (0.3% of their size, and 0.02 eV at most). The search can miss a lower path or form. Of 53 routes that a test searched again, twice as hard and with other potentials, 4 ended with a saddle or a resting form over 0.1 eV lower, and 2 with one that much higher, by up to 23% of the barrier. ", "host": {"name": "ZrB₂", "structure": "AlB₂ type", "space_group": "P6/mmm (191)", "r²SCAN lattice constants, Å": [3.168, 3.168, 3.551], "r²SCAN bulk modulus, GPa": 243, "supercell": "192 sites, at least 12.67 Å from their images", "formation energy, eV per atom": {"r²SCAN": -1.07, "PBEsol": -1.08, "RPBE": -1.0, "optB86b-vdW": -1.05}, "r²SCAN mean Bader charges, e": {"Zr": 1.65, "B": -0.83}, "r²SCAN chemical potentials, in eV from the pure elements'": {"Zr-rich": {"Zr": 0.0, "B": -1.6}, "B-rich": {"Zr": -3.2, "B": 0.0}}}, "values": {"migration barrier, eV": {"r²SCAN": 3.48, "PBEsol": 3.26, "RPBE": 3.42, "optB86b-vdW": 3.36}, "solution energy, eV": {"r²SCAN": 7.45, "PBEsol": 7.6, "RPBE": 7.45, "optB86b-vdW": 7.45}, "highest saddle over the guest's own element, eV": {"r²SCAN": 10.94, "PBEsol": 10.86, "RPBE": 10.87, "optB86b-vdW": 10.81}, "directions": "That barrier is for travel along [0 0 1] or any equivalent.", "migration barrier in all three dimensions (an upper bound), eV": {"r²SCAN": 3.58, "PBEsol": 3.27, "RPBE": 3.52, "optB86b-vdW": 3.42}, "with the guest never resting on a host atom's site": {"lowest such form over the lowest of all, eV": {"r²SCAN": 3.33, "PBEsol": 3.05, "RPBE": 3.28, "optB86b-vdW": 3.19}, "migration barrier from that form, eV": {"r²SCAN": 0.26, "PBEsol": 0.21, "RPBE": 0.24, "optB86b-vdW": 0.23}}, "agreement": "r²SCAN, PBEsol, RPBE and optB86b-vdW put the migration barrier from 3.26 to 3.48 eV, a spread of 6% of r²SCAN's value."}, "rates": {"about": "Each is log₁₀ of a rate in s⁻¹, as ν exp(−E/kT) with that functional's energy. ν is 2.9 THz, the frequency in a sine-shaped well of the limiting hop's r²SCAN height, length and mass. That leaves out the entropy and the number of equivalent hops, which can add two or more decades, and an error of 0.1 eV is 0.75 decades at 400 °C.", "one interstitial's passages over the highest saddle": {"100 °C": {"r²SCAN": -34.6, "PBEsol": -31.5, "RPBE": -33.7, "optB86b-vdW": -32.9}, "400 °C": {"r²SCAN": -13.6, "PBEsol": -11.9, "RPBE": -13.1, "optB86b-vdW": -12.7}, "800 °C": {"r²SCAN": -3.9, "PBEsol": -2.8, "RPBE": -3.6, "optB86b-vdW": -3.3}}}, "the lowest form, in r²SCAN": {"form": "The guest is on a site of B, 0.05 Å from its centre. Empty or shared site: B (1.8 Å from the guest). An atom of B (2.1 Å from the guest) lies off the sites, 1.43 Å from an atom of B. An atom of B (2.1 Å from the guest) lies off the sites, 1.43 Å from an atom of B.", "guest's nearest atoms' distances, Å": {"B": [2.02, 2.02, 2.06, 2.06]}, "guest's moment, μB": 0.0, "relaxation volume, Å³": 22.6, "atoms around the guest (x y z from it, Å)": "B 1.76 0.99 0.00; B 0.02 -2.02 0.00; B -1.32 1.59 0.00; B -2.03 0.35 0.00; Zr 1.65 -0.95 -1.82; Zr 1.65 -0.95 1.82; Zr 0.10 1.91 -1.85; Zr -1.60 -1.04 -1.85; Zr -1.60 -1.04 1.85; Zr 0.10 1.91 1.85; B 3.23 -0.01 0.00; B 1.62 -2.79 0.00; B 1.68 2.78 0.00; B -1.57 -2.84 0.00; B -1.44 3.10 0.00; B -3.40 -0.31 0.00"}, "the highest saddle, in r²SCAN": {"on a hop in which": "the guest moves 1.21 Å", "guest's nearest atoms' distances, Å": {"B": [1.98, 1.98, 2.56, 2.56, 2.56, 2.56], "Zr": [2.2, 2.21, 2.21]}, "guest's Bader charge, e": -0.09, "guest's Bader volume, Å³": 10.1, "guest's moment, μB": 0.0, "relaxation volume, Å³": 19.1, "atoms around the guest (x y z from it, Å)": "B 0.03 -0.01 -1.98; B 0.03 -0.01 1.98; Zr -1.90 1.10 0.00; Zr 0.04 -2.21 0.00; Zr 1.93 1.08 0.00; B -1.57 -0.93 -1.80; B -1.57 -0.93 1.80; B 0.03 1.83 -1.80; B 0.03 1.83 1.80; B 1.62 -0.93 -1.80; B 1.62 -0.93 1.80"}, "path": {"about": "Energies here are r²SCAN's with the quicker settings, over form A, which is the lowest with the final ones. These hops can be repeated without end, and each round advances the guest by 3.55 Å along [0 0 1] on average.", "forms": {"A": {"energy, eV": 0.0, "form": "The guest is on a site of B, 0.05 Å from its centre. Empty or shared site: B (1.8 Å from the guest). An atom of B (2.1 Å from the guest) lies off the sites, 1.43 Å from an atom of B. An atom of B (2.1 Å from the guest) lies off the sites, 1.43 Å from an atom of B."}, "B": {"energy, eV": 1.1, "form": "The guest is on a site of B, 0.07 Å from its centre. An atom of B (2.1 Å from the guest) lies off the sites, 1.77 Å from an atom of B."}, "C": {"energy, eV": 3.32, "form": "The guest lies off the sites, 1.17 Å from the nearest."}}, "hops": [{"from": "A", "to": "B", "in which": "an atom of B moves 2.15 Å", "top, eV": 1.39}, {"from": "B", "to": "C", "in which": "an atom of B moves 1.68 Å and the guest moves 1.23 Å", "top, eV": 3.46}, {"from": "C", "to": "C", "in which": "the guest moves 1.21 Å", "top, eV": 3.49}, {"from": "C", "to": "B", "in which": "an atom of B moves 1.68 Å and the guest moves 1.23 Å", "top, eV": 3.46}, {"from": "B", "to": "A", "in which": "an atom of B moves 2.15 Å", "top, eV": 1.39}]}, "run_times": ["r²SCAN relaxation of the perfect supercell, in our DFT code (192 atoms): 78 s on 16 vCPUs (AMD EPYC).", "r²SCAN single points at the full cutoff, on the fine mesh with a search for lower electronic states, and on the coarse mesh, in our DFT code (192 atoms): 706 s on 16 vCPUs (Intel Xeon).", "single points in PBEsol, RPBE, optB86b-vdW, in our DFT code (192 atoms): 275 s on 8 vCPUs (AMD EPYC).", "relaxations of a reference crystal or molecule in each functional, in our DFT code, 8 runs (2 to 36 atoms): 5 to 49 s each on 8 vCPUs (AMD EPYC).", "a search for forms and paths with the learned potential PET-OMat-S 1.0, which only proposes structures (193 atoms): 3,907 s on 8 vCPUs (Intel Xeon).", "a stretch of the search for the lowest path, which is many r²SCAN relaxations and elastic bands, in our DFT code, 2 runs (193 atoms): 1,497 to 2,122 s each on one H100.", "a search for forms and paths with the learned potential PET-MAD-S 1.6, which only proposes structures (193 atoms): 15,923 s on 8 vCPUs (AMD EPYC).", "r²SCAN single points at the full cutoff, on the fine mesh with a search for lower electronic states, and on the coarse mesh, in our DFT code, 5 runs (193 atoms): 33 to 43 s each on one H100.", "single points in PBEsol, RPBE, optB86b-vdW, in our DFT code (193 atoms): 38 s on one H100."]}